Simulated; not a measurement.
{"material": "I4/mmm TaNi₂(001) on R-3m Ba₃Nb₂O₈(0001)", "family": "metals on semiconductors and insulators", "design": {"substrate": "Ba3Nb2O8", "film": "TaNi2", "fit": 1}, "method": "One abrupt interface between two stoichiometric slabs in vacuum, at 0 K, with the film strained to the substrate. Indices are on the axes of each space group's standard setting. Each crystal was relaxed beforehand in r²SCAN+rVV10 in VASP. The learned potential PET-MAD ranked its faces and endings, and with D3 chose the arrangement, and but for magnetic metals and some other magnets set the film's thinning and inner displacements and each slab's far face, which DFT holds as they are. r²SCAN+rVV10 in our DFT code (PAW, 480 eV, dipole correction) relaxed up to 6 Å on each side of the interface, and the same atoms of each slab alone, for up to three pairs of endings. The values are those of the pair with the highest work of separation less the cost of its two cuts, which is the potential's less what the bare slabs gain in DFT. Band edges are those of the unstrained bulk crystals in HSE06, plus any spin–orbit shift from r²SCAN in VASP, lined up by the atoms' potentials in each slab's middle, and followed to the interface along any field there.", "check_against_measurements": {"summary": "The barriers were compared with published measurements on 249 pairs, whatever face was measured and with a pair's two barriers related by its measured gap, and were 0.45 eV off for electrons and 0.53 for holes (root mean square), with the largest misses on wide gaps. Their differences between two substrates under one metal beat predicting none, though for electrons only narrowly without the gaps of over 5 eV, but those between two metals on one substrate didn't: they were 0.44 eV off against 0.38, though 70% of those measured at 0.2 eV or more had the right sign. The works were compared with those of 62 pairs, mostly from liquid drops on ceramics or glass and then raised by 28% (the median by which the solid metals' calculated surface energies exceed their liquids' measured surface tensions), and were 0.76 J/m² too high on average, most of all on nitrides, SiC and diamond, and their differences were worse than predicting none (1.04 against 0.54 J/m²). The dipole is unchecked. Where two metals' barriers were calculated to differ by 0.65 eV or more, the measured difference was typically a third of that, so a ranking of metals is the calculation's, and may not hold in real contacts. The 25 electron barriers that were calculated at 0.6 eV or less, with 1.5 eV or more for holes, were 0.5 eV too low on average. About a fifth of the library was added after this comparison: most of its magnets, ordered alloys and semimetals, every crystal of over 24 atoms, and those with Pr, Nd or a noble gas. Eleven electron barriers with those metals, seven of them Cr's, were then 0.77 eV off, or 0.43 without Cr on BN, which was 2.2 eV too low. Three more were stopped unfinished.", "properties": {"electron barrier": {"bar": "missed, with an error in a change of substrate of 0.63 eV, against a bar of 0.40 and 1.31 for predicting no change", "least_change_taken_as_resolved": "0.65 eV"}, "hole barrier": {"bar": "missed, with an error in a change of substrate of 0.80 eV, against a bar of 0.40 and 1.71 for predicting no change", "least_change_taken_as_resolved": "0.8 eV"}}, "failed": {"a barrier's change between two metals on one substrate": "an error of 0.44 eV, against a bar of 0.40 and 0.38 for predicting no change", "work of separation": "an error in a change of 1.04 J/m², against a bar of 0.45 and 0.54 for predicting no change"}}, "known_limit": "Against measurements of liquid metals on crystals with a gap, this method's works of separation did worse than predicting no change. They are those of ideal, clean faces, and can be many times the measured ones, above all on diamond, SiC and nitrides. Our DFT code often warns that a k-mesh, which is shifted off Γ, lacks the crystal's symmetry. For 107 bulk crystals with that warning, the HSE06 gaps were within 0.1 eV of VASP's. Its effect on the slabs is untested.", "warnings": ["Nothing tests how far the two crystals would react in time, or whether this interface could be grown. Other faces, endings or oxygen contents can give very different values."], "caution": "Some of these results are doubtful; see the notes after them.", "substrate": {"formula": "Ba3Nb2O8", "space_group": "R-3m", "lattice_lengths_A": [6.006, 6.006, 21.349], "face": "(0001)", "cells_in_the_ending": 1, "outer_planes_before_relaxing": "Ba, O₃ at 0.7 Å, Nb at 1.3 Å, O at 2.6 Å", "on_the_relaxed_bare_face": "each element's outermost atom lies at a depth of 0.0 Å for Ba, 0.5 Å for O and 1.2 Å for Nb", "hse06_gap_eV": 6.19, "r2scan_rvv10_gap_without_spin_orbit_coupling_eV": 5.24, "spin_orbit_coupling_included": true, "bare_ionisation_energy_eV": 5.42, "bare_electron_affinity_eV": -0.77}, "film": {"formula": "TaNi2", "space_group": "I4/mmm", "lattice_lengths_A": [3.135, 3.135, 7.807], "face": "(001)", "cells_in_the_ending": 1, "outer_planes_before_relaxing": "Ni, Ta at 1.3 Å, Ni at 2.6 Å", "on_the_relaxed_bare_face": "each element's outermost atom lies at a depth of 0.0 Å for Ni and 1.3 Å for Ta", "note": "The lattice lengths are the unstrained crystal's, and the bare levels the strained film's.", "bare_work_function_eV": 5.19}, "fit": "10 cells of TaNi₂(001) on 3 of Ba₃Nb₂O₈(0001), with [100] along [1-210], in 93.7 Å² and 207 atoms; the film is strained by −0.4% and −4.2% in the plane and +1.9% along its normal", "values": {"electron_barrier_eV": 1.8, "hole_barrier_eV": 4.39, "work_of_separation_J_per_m2": 0.66, "shortest_distance_across_A": 1.97, "interface_dipole_eV": 4.16}, "standard_errors": {}, "definitions": {"electron_barrier_eV": "The substrate's conduction edge less the Fermi level.", "hole_barrier_eV": "The Fermi level less the substrate's valence edge.", "work_of_separation_J_per_m2": "The energy to part the interface into two relaxed slabs, with the film still strained.", "shortest_distance_across_A": "The shortest distance between an atom of the substrate and one of the film.", "interface_dipole_eV": "How far joining raises the film's levels against the substrate's, from where a common vacuum level puts them."}, "search": ["the learned potential PET-MAD, with D3's dispersion, relaxed 32 placings, and has a work of separation of 0.80 J/m² for this one", "Ba₃Nb₂O₈ ends, before relaxing and in one cell of its face, in Ba, O₃ at 0.7 Å, Nb at 1.3 Å, O at 2.6 Å", "TaNi₂ ends, before relaxing and in one cell of its face, in Ni, Ta at 1.3 Å, Ni at 2.6 Å"], "other_endings": [], "bonding": "shortest distance across 1.97 Å (Ni–O, the film's atom first); contacts within 1.17 times their covalent radii and 0.7 Å of both atoms' shortest: Ni–O 5.3 per nm² at 1.97–2.03 Å, Ni–Ba 5.3 per nm² at 2.88–3.09 Å, Ta–Ba 1.1 per nm² at 3.72 Å", "structure": {"cell_A": [[6.006, 0.0, 0.0], [-3.003, 15.604, 0.0], [0.0, 0.0, 46.08]], "symbols": "Ba O O O Nb O Ba O Nb O O O Ba Ba O O O Nb O Ba O Nb O O O Ba Ba O O O Nb O Ba O Nb O O O Ba Ba O O O Nb O Ba O Nb O O O Ba Ba O O O Nb O Ba O Nb O O O Ba Ba O O O Nb O Ba O Nb O O O Ba Ba O O O Nb O Ba O Nb O O O Ba Ba O O O Nb O Ba O Nb O O O Ba Ba O O O Nb O Ba O Nb O O O Ba Ni Ta Ni Ni Ta Ni Ni Ta Ni Ni Ta Ni Ni Ta Ni Ni Ta Ni Ni Ta Ni Ni Ta Ni Ni Ta Ni Ni Ta Ni Ni Ta Ni Ni Ta Ni Ni Ta Ni Ni Ta Ni Ni Ta Ni Ni Ta Ni Ni Ta Ni Ni Ta Ni Ni Ta Ni Ni Ta Ni Ni Ta Ni Ni Ta Ni Ni Ta Ni Ni Ta Ni Ni Ta Ni Ni Ta Ni Ni Ta Ni Ni Ta Ni Ni Ta Ni Ni Ta Ni", "substrate_atoms": 117, "positions_from_the_learned_potential_A": [[3.0, 5.2, 6.85], [4.67, 2.22, 7.44], [1.75, 2.94, 7.45], [-0.41, 5.25, 7.42], [3.0, 1.73, 8.06], [3.01, 5.19, 9.28], [-0.01, 3.48, 9.5], [3.01, 1.7, 9.9], [3.0, 5.2, 11.13], [1.5, 4.33, 11.74], [4.51, 4.33, 11.74], [0.0, 1.74, 11.74], [3.0, 1.73, 12.44], [-0.0, 3.47, 13.83], [1.51, 0.87, 14.53], [4.5, 0.87, 14.53], [3.0, 3.46, 14.53], [3.0, 5.2, 15.15], [-0.0, 3.47, 16.39], [3.0, 1.73, 16.69], [0.0, 0.0, 16.99], [0.0, 3.47, 18.23], [4.5, 2.6, 18.86], [1.51, 2.6, 18.86], [3.0, 0.01, 18.86], [0.0, 0.0, 19.55], [3.0, 1.73, 20.95], [1.51, 4.34, 21.65], [4.5, 4.34, 21.65], [0.0, 1.73, 21.65], [0.01, 3.47, 22.25], [2.93, 1.0, 23.92], [5.85, 0.29, 23.8], [0.12, 3.02, 24.05], [2.94, 1.67, 25.65], [1.36, 1.1, 26.5], [4.36, 0.79, 26.49], [3.23, 3.48, 25.59], [-0.11, 3.64, 26.39], [-0.0, 10.4, 6.85], [1.67, 7.42, 7.44], [-1.26, 8.14, 7.45], [2.59, 10.45, 7.42], [-0.0, 6.93, 8.06], [0.01, 10.39, 9.28], [3.0, 8.68, 9.5], [0.01, 6.9, 9.9], [0.0, 10.4, 11.13], [-1.51, 9.53, 11.74], [1.51, 9.53, 11.74], [3.0, 6.94, 11.74], [0.0, 6.94, 12.44], [3.0, 8.67, 13.83], [4.51, 6.07, 14.53], [1.5, 6.07, 14.53], [0.0, 8.66, 14.53], [0.0, 10.4, 15.15], [3.0, 8.67, 16.39], [0.0, 6.94, 16.69], [3.0, 5.2, 16.99], [3.0, 8.67, 18.23], [1.5, 7.8, 18.86], [-1.5, 7.8, 18.86], [0.0, 5.21, 18.86], [3.0, 5.2, 19.55], [-0.0, 6.94, 20.95], [-1.5, 9.54, 21.65], [1.5, 9.54, 21.65], [3.0, 6.93, 21.65], [3.01, 8.67, 22.28], [-0.05, 6.14, 23.97], [3.01, 5.43, 23.83], [3.27, 8.15, 24.05], [-0.02, 6.99, 25.63], [4.42, 6.55, 26.56], [1.41, 6.24, 26.56], [0.34, 8.77, 25.51], [2.93, 8.87, 26.35], [3.0, 15.6, 6.85], [-1.33, 12.63, 7.44], [1.75, 13.34, 7.45], [2.59, 0.05, 7.42], [3.0, 12.13, 8.06], [-2.99, 15.59, 9.28], [-0.01, 13.88, 9.5], [3.01, 12.11, 9.9], [0.0, 0.0, 11.13], [1.5, 14.73, 11.74], [-1.5, 14.73, 11.74], [0.0, 12.14, 11.74], [3.0, 12.14, 12.44], [-0.0, 13.87, 13.83], [1.51, 11.27, 14.53], [-1.51, 11.27, 14.53], [3.0, 13.86, 14.53], [-3.0, 15.6, 15.15], [-0.0, 13.87, 16.39], [3.0, 12.14, 16.69], [0.0, 10.4, 16.99], [-0.0, 13.87, 18.23], [-1.51, 13.0, 18.86], [1.51, 13.0, 18.86], [3.0, 10.41, 18.86], [0.0, 10.4, 19.55], [3.0, 12.14, 20.95], [1.51, 14.74, 21.65], [-1.51, 14.74, 21.65], [-0.0, 12.13, 21.65], [0.03, 13.87, 22.28], [2.64, 11.2, 23.72], [-0.07, 10.61, 23.76], [0.47, 13.42, 24.04], [2.89, 12.17, 25.29], [1.54, 11.99, 26.61], [-1.64, 11.36, 25.97], [-2.51, 13.88, 25.06], [-0.26, 13.96, 26.32], [4.4, 0.28, 39.23], [-0.1, 14.32, 37.95], [4.41, 0.29, 36.55], [-0.09, 14.33, 35.28], [4.41, 0.29, 33.95], [-0.08, 1.83, 32.6], [4.47, 0.21, 31.25], [-0.1, 14.33, 29.86], [4.41, 0.52, 28.48], [1.4, 0.28, 39.23], [2.9, 14.32, 37.95], [1.41, 0.29, 36.55], [2.91, 14.33, 35.28], [1.41, 0.29, 33.95], [2.9, 1.76, 32.61], [1.34, 0.19, 31.25], [2.91, 14.35, 29.73], [1.37, 0.59, 28.47], [4.4, 3.4, 39.23], [2.9, 1.84, 37.95], [4.41, 3.41, 36.55], [2.91, 1.85, 35.28], [4.41, 3.41, 33.95], [-0.11, 4.98, 32.61], [4.37, 3.41, 31.4], [2.9, 1.81, 30.06], [4.3, 3.37, 28.81], [1.4, 3.4, 39.23], [-0.1, 1.84, 37.95], [1.41, 3.41, 36.55], [-0.09, 1.85, 35.28], [1.41, 3.41, 33.95], [2.93, 5.03, 32.62], [1.45, 3.44, 31.4], [-0.1, 1.88, 30.02], [1.52, 3.39, 28.81], [4.4, 6.52, 39.23], [2.9, 4.96, 37.95], [4.41, 6.53, 36.55], [2.91, 4.97, 35.28], [4.41, 6.53, 33.95], [-0.08, 8.04, 32.63], [4.44, 6.56, 31.3], [2.92, 5.0, 30.02], [4.41, 6.51, 28.55], [1.4, 6.52, 39.23], [-0.1, 4.96, 37.95], [1.41, 6.53, 36.55], [-0.09, 4.97, 35.28], [1.41, 6.53, 33.95], [2.9, 8.07, 32.6], [1.39, 6.53, 31.29], [-0.1, 4.94, 29.99], [1.42, 6.45, 28.55], [-1.6, 9.64, 39.23], [2.9, 8.08, 37.95], [-1.6, 9.65, 36.55], [2.91, 8.09, 35.28], [-1.59, 9.65, 33.95], [-0.09, 11.29, 32.61], [-1.53, 9.6, 31.39], [2.91, 8.1, 29.97], [-1.52, 9.72, 28.78], [1.4, 9.64, 39.23], [-0.1, 8.08, 37.95], [1.41, 9.65, 36.55], [-0.09, 8.09, 35.28], [1.41, 9.65, 33.95], [2.91, 11.21, 32.62], [1.36, 9.62, 31.38], [-0.08, 8.07, 29.94], [1.35, 9.71, 28.78], [-1.6, 12.76, 39.23], [2.9, 11.2, 37.95], [-1.6, 12.77, 36.55], [2.91, 11.21, 35.28], [-1.59, 12.77, 33.95], [-0.07, 14.35, 32.57], [-1.66, 12.88, 31.31], [2.92, 11.17, 30.08], [-1.63, 12.61, 28.69], [1.4, 12.76, 39.23], [-0.1, 11.2, 37.95], [1.41, 12.77, 36.55], [-0.09, 11.21, 35.28], [1.41, 12.77, 33.95], [2.89, 14.35, 32.64], [1.48, 12.87, 31.25], [-0.08, 11.24, 30.08], [1.51, 12.5, 28.53]], "relaxed_positions_A": [[3.0, 5.2, 6.85], [4.67, 2.22, 7.44], [1.75, 2.94, 7.45], [-0.41, 5.25, 7.42], [3.0, 1.73, 8.06], [3.01, 5.19, 9.28], [-0.01, 3.48, 9.5], [3.01, 1.7, 9.9], [3.0, 5.2, 11.13], [1.5, 4.33, 11.74], [4.51, 4.33, 11.74], [0.0, 1.74, 11.74], [3.0, 1.73, 12.44], [0.0, 3.47, 13.83], [1.51, 0.87, 14.53], [4.5, 0.87, 14.53], [3.0, 3.46, 14.53], [3.0, 5.2, 15.15], [0.0, 3.47, 16.39], [3.0, 1.73, 16.69], [0.0, 0.0, 16.99], [0.0, 3.47, 18.23], [4.5, 2.6, 18.86], [1.51, 2.6, 18.86], [3.0, 0.01, 18.86], [0.0, 0.0, 19.55], [3.0, 1.73, 20.95], [1.51, 4.34, 21.65], [4.5, 4.34, 21.65], [0.0, 1.73, 21.65], [0.03, 3.46, 22.28], [2.98, 0.55, 23.73], [5.97, 0.12, 23.73], [0.33, 2.94, 24.02], [3.0, 1.42, 25.4], [1.44, 0.84, 26.27], [4.41, 0.58, 26.28], [3.38, 3.21, 25.2], [-0.16, 3.57, 26.31], [-0.0, 10.4, 6.85], [1.67, 7.42, 7.44], [-1.26, 8.14, 7.45], [2.59, 10.45, 7.42], [-0.0, 6.93, 8.06], [0.01, 10.39, 9.28], [3.0, 8.68, 9.5], [0.01, 6.9, 9.9], [0.0, 10.4, 11.13], [-1.51, 9.53, 11.74], [1.51, 9.53, 11.74], [3.0, 6.94, 11.74], [0.0, 6.94, 12.44], [3.0, 8.67, 13.83], [4.51, 6.07, 14.53], [1.5, 6.07, 14.53], [0.0, 8.66, 14.53], [0.0, 10.4, 15.15], [3.0, 8.67, 16.39], [0.0, 6.94, 16.69], [3.0, 5.2, 16.99], [3.0, 8.67, 18.23], [1.5, 7.8, 18.86], [-1.5, 7.8, 18.86], [0.0, 5.21, 18.86], [3.0, 5.2, 19.55], [0.0, 6.94, 20.95], [-1.5, 9.54, 21.65], [1.5, 9.54, 21.65], [3.0, 6.93, 21.65], [3.03, 8.68, 22.32], [0.07, 6.07, 23.85], [2.98, 5.4, 23.85], [3.44, 8.04, 24.03], [0.06, 6.92, 25.52], [4.53, 6.45, 26.5], [1.47, 6.16, 26.46], [0.44, 8.7, 25.4], [3.03, 9.02, 26.25], [3.0, 15.6, 6.85], [-1.33, 12.63, 7.44], [1.75, 13.34, 7.45], [2.59, 0.05, 7.42], [3.0, 12.13, 8.06], [-2.99, 15.59, 9.28], [-0.01, 13.88, 9.5], [3.01, 12.11, 9.9], [0.0, 0.0, 11.13], [1.5, 14.73, 11.74], [-1.5, 14.73, 11.74], [0.0, 12.14, 11.74], [3.0, 12.14, 12.44], [0.0, 13.87, 13.83], [1.51, 11.27, 14.53], [-1.51, 11.27, 14.53], [3.0, 13.86, 14.53], [-3.0, 15.6, 15.15], [0.0, 13.87, 16.39], [3.0, 12.14, 16.69], [0.0, 10.4, 16.99], [0.0, 13.87, 18.23], [-1.51, 13.0, 18.86], [1.51, 13.0, 18.86], [3.0, 10.41, 18.86], [0.0, 10.4, 19.55], [3.0, 12.14, 20.95], [1.51, 14.74, 21.65], [-1.51, 14.74, 21.65], [0.0, 12.13, 21.65], [0.03, 13.87, 22.39], [2.64, 10.76, 23.75], [-0.07, 10.52, 23.71], [1.16, 13.29, 23.95], [2.98, 12.22, 24.86], [1.97, 12.41, 26.48], [-1.61, 11.41, 25.72], [-1.81, 13.42, 23.97], [-0.17, 13.72, 26.14], [4.54, 0.2, 39.2], [0.04, 14.24, 37.92], [4.54, 0.2, 36.53], [0.04, 14.24, 35.25], [4.55, 0.2, 33.92], [0.05, 1.75, 32.57], [4.57, 0.16, 31.26], [0.04, 14.28, 29.82], [4.54, 0.44, 28.3], [1.54, 0.2, 39.2], [3.04, 14.24, 37.92], [1.54, 0.2, 36.53], [3.05, 14.24, 35.25], [1.55, 0.2, 33.92], [3.04, 1.71, 32.57], [1.52, 0.13, 31.27], [3.06, 14.33, 29.73], [1.43, 0.49, 28.26], [4.54, 3.32, 39.2], [3.04, 1.75, 37.92], [4.54, 3.32, 36.53], [3.05, 1.76, 35.25], [4.55, 3.32, 33.92], [0.04, 4.89, 32.56], [4.51, 3.31, 31.34], [3.02, 1.67, 29.96], [4.45, 3.28, 28.81], [1.54, 3.32, 39.2], [0.04, 1.75, 37.92], [1.54, 3.32, 36.53], [0.04, 1.76, 35.25], [1.55, 3.32, 33.92], [3.05, 4.92, 32.57], [1.57, 3.32, 31.33], [0.03, 1.75, 29.97], [1.61, 3.29, 28.77], [4.54, 6.44, 39.2], [3.04, 4.88, 37.92], [4.54, 6.44, 36.53], [3.05, 4.88, 35.25], [4.55, 6.44, 33.92], [0.04, 7.96, 32.58], [4.55, 6.45, 31.24], [3.04, 4.89, 29.96], [4.53, 6.42, 28.47], [1.54, 6.44, 39.2], [0.04, 4.88, 37.92], [1.54, 6.44, 36.53], [0.04, 4.88, 35.25], [1.55, 6.44, 33.92], [3.05, 7.99, 32.56], [1.54, 6.45, 31.25], [0.04, 4.84, 29.98], [1.53, 6.35, 28.45], [-1.47, 9.56, 39.2], [3.04, 8.0, 37.92], [-1.46, 9.56, 36.53], [3.05, 8.0, 35.25], [-1.46, 9.56, 33.92], [0.06, 11.2, 32.56], [-1.4, 9.54, 31.34], [3.05, 8.02, 29.94], [-1.39, 9.63, 28.79], [1.54, 9.56, 39.2], [0.04, 8.0, 37.92], [1.54, 9.56, 36.53], [0.04, 8.0, 35.25], [1.55, 9.56, 33.92], [3.04, 11.13, 32.58], [1.51, 9.52, 31.34], [0.05, 7.98, 29.91], [1.5, 9.6, 28.78], [-1.47, 12.68, 39.2], [3.04, 11.12, 37.92], [-1.46, 12.68, 36.53], [3.05, 11.12, 35.25], [-1.46, 12.68, 33.92], [0.06, 14.24, 32.53], [-1.5, 12.77, 31.28], [3.07, 11.1, 30.05], [-1.49, 12.58, 28.7], [1.54, 12.68, 39.2], [0.04, 11.12, 37.92], [1.54, 12.68, 36.53], [0.04, 11.12, 35.25], [1.55, 12.68, 33.92], [3.03, 14.25, 32.57], [1.6, 12.78, 31.19], [0.07, 11.19, 30.01], [1.75, 12.53, 28.44]], "largest_force_eV_per_A": 0.025}, "notes_on_the_results": {"warnings": ["The joined cell has rearranged, moving an atom of O in Ba₃Nb₂O₈ by 2.4 Å, and another search could end elsewhere."]}, "run_times": ["structure search with the learned potential PET-MAD and D3 (207 atoms): 499 s on 16 vCPUs (AMD EPYC).", "r²SCAN+rVV10 potentials and edges of a bulk crystal in our DFT code (13 atoms): 6 s on 16 vCPUs (AMD EPYC).", "HSE06 band edges of a bulk crystal in our DFT code (13 atoms): 11 s on 16 vCPUs (AMD EPYC).", "r²SCAN+rVV10 relaxation of a slab in our DFT code (207 atoms): 3,932 s on 16 vCPUs (AMD EPYC).", "r²SCAN+rVV10 relaxation of a slab in our DFT code, 4 runs (90 to 207 atoms): 405 to 3,614 s each on 16 vCPUs (AMD EPYC, Intel Xeon).", "r²SCAN+rVV10 single point of a slab in our DFT code (207 atoms): 309 s on 60 vCPUs (AMD EPYC).", "r²SCAN+rVV10 single point of a slab in our DFT code, 2 runs (90 to 117 atoms): 97 to 169 s each on 16 vCPUs (AMD EPYC, Intel Xeon)."]}